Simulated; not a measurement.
{"material": "F-43m BeS(110) on Ia-3 Sc₂O₃(110)", "family": "junctions of semiconductors and insulators", "design": {"substrate": "Sc2O3", "film": "BeS", "fit": 1}, "method": "One abrupt interface between two stoichiometric slabs in vacuum, at 0 K, with the film strained to the substrate. Indices are on the axes of each space group's standard setting. Each crystal was relaxed beforehand in r²SCAN+rVV10 in VASP. The learned potential PET-MAD ranked its faces and endings, and with D3 chose the arrangement, and but for magnetic metals and some other magnets set the film's thinning and inner displacements and each slab's far face, which DFT holds as they are. r²SCAN+rVV10 in our DFT code (PAW, 480 eV, dipole correction) relaxed up to 6 Å on each side of the interface, and the same atoms of each slab alone, for up to three pairs of endings. The values are those of the pair with the highest work of separation less the cost of its two cuts, which is the potential's less what the bare slabs gain in DFT. Band edges are those of the unstrained bulk crystals in HSE06, plus any spin–orbit shift from r²SCAN in VASP, lined up by the atoms' potentials in each slab's middle, and followed to the interface along any field there.", "check_against_measurements": {"summary": "The valence offsets were compared with published measurements on 103 pairs, whatever face was measured, and the conduction offsets on 40, many of them derived from measured gaps. They were 0.91 and 0.93 eV off (root mean square). Half of the valence offsets were within 0.38 eV, but 19 missed by over 1 eV, and the worst by 3.9 eV. Sorted afterwards, those with a face that is said to be made neutral by a partly filled plane, or with a warning of a field, did no better than predicting no change, and those with a gap of over 6 eV were about 1.2 eV off. The work and the dipole are unchecked. About a fifth of the library was added after this comparison: most of its magnets, ordered alloys and semimetals, every crystal of over 24 atoms, and those with Pr, Nd or a noble gas.", "properties": {"valence offset": {"bar": "missed, with a mean error in a change of 0.92 eV, against a bar of 0.35 and 1.76 for predicting no change", "least_change_taken_as_resolved": "0.95 eV"}, "conduction offset": {"bar": "missed, with a mean error in a change of 0.70 eV, against a bar of 0.35 and 1.42 for predicting no change", "least_change_taken_as_resolved": "0.95 eV"}}}, "known_limit": "Our DFT code often warns that a k-mesh, which is shifted off Γ, lacks the crystal's symmetry. For 107 bulk crystals with that warning, the HSE06 gaps were within 0.1 eV of VASP's. Its effect on the slabs is untested.", "warnings": ["Only those faces of Sc₂O₃ that have small cells were tried, so it may have one of lower energy.", "Nothing tests how far the two crystals would react in time, or whether this interface could be grown. Other faces, endings or oxygen contents can give very different values."], "substrate": {"formula": "Sc2O3", "space_group": "Ia-3", "lattice_lengths_A": [9.841, 9.841, 9.841], "face": "(110)", "cells_in_the_ending": 1, "outer_planes_before_relaxing": "Sc₃O₃, ScO₃ at 0.4 Å, ScO₃ at 1.8 Å, Sc₃O₂ at 2.1 Å", "on_the_relaxed_bare_face": "each element's outermost atom lies at a depth of 0.0 Å for O and 0.1 Å for Sc", "hse06_gap_eV": 5.69, "r2scan_rvv10_gap_without_spin_orbit_coupling_eV": 4.42, "spin_orbit_coupling_included": false, "bare_ionisation_energy_eV": 6.5, "bare_electron_affinity_eV": 0.82}, "film": {"formula": "BeS", "space_group": "F-43m", "lattice_lengths_A": [4.865, 4.865, 4.865], "face": "(110)", "cells_in_the_ending": 1, "outer_planes_before_relaxing": "BeS, BeS at 1.7 Å", "on_the_relaxed_bare_face": "each element's outermost atom lies at a depth of 0.0 Å for S and 0.5 Å for Be", "note": "The lattice lengths are the unstrained crystal's, and the bare levels the strained film's.", "hse06_gap_eV": 4.08, "r2scan_rvv10_gap_without_spin_orbit_coupling_eV": 3.53, "spin_orbit_coupling_included": false, "bare_ionisation_energy_eV": 7.23, "bare_electron_affinity_eV": 3.15}, "fit": "4 cells of BeS(110) on 1 of Sc₂O₃(110), with [1-11] along [1-1-1], in 68.5 Å² and 208 atoms; the film is strained by +1.1% and +1.1% in the plane and −0.3% along its normal", "values": {"valence_offset_eV": 2.02, "conduction_offset_eV": 0.41, "work_of_separation_J_per_m2": 1.89, "shortest_distance_across_A": 1.57, "interface_dipole_eV": 2.74, "alignment": "staggered (type II), with the lower conduction edge in Sc₂O₃ and the higher valence edge in BeS"}, "standard_errors": {}, "definitions": {"valence_offset_eV": "The film's valence edge less the substrate's.", "conduction_offset_eV": "The film's conduction edge less the substrate's.", "work_of_separation_J_per_m2": "The energy to part the interface into two relaxed slabs, with the film still strained.", "shortest_distance_across_A": "The shortest distance between an atom of the substrate and one of the film.", "interface_dipole_eV": "How far joining raises the film's levels against the substrate's, from where a common vacuum level puts them."}, "search": ["the learned potential PET-MAD, with D3's dispersion, relaxed 32 placings of 2 pairs of endings, and has a work of separation of 1.96 J/m² for this one", "Sc₂O₃ ends, before relaxing and in one cell of its face, in Sc₃O₃, ScO₃ at 0.4 Å, ScO₃ at 1.8 Å, Sc₃O₂ at 2.1 Å", "BeS ends, before relaxing and in one cell of its face, in BeS, BeS at 1.7 Å"], "other_endings": ["in the same DFT with Sc₂O₃ ending in ScO₃, Sc₃O₂ at 0.4 Å, O at 0.6 Å, Sc₃O₃ at 2.0 Å, which ranks 0.18 J/m² behind: valence offset +1.66 eV, conduction offset +0.06 eV, dipole +2.24 eV and work of separation 1.72 J/m², with a bare ionisation energy of 6.65 eV for Sc₂O₃ and Be–O nearest across (its joined cell's furthest atom, of Be, moved 0.62 Å)"], "bonding": "shortest distance across 1.57 Å (Be–O, the film's atom first); contacts within 1.17 times their covalent radii and 0.7 Å of both atoms' shortest: Be–O 5.8 per nm² at 1.57–1.65 Å, S–Sc 5.8 per nm² at 2.49–2.68 Å", "structure": {"cell_A": [[8.523, 0.0, 0.0], [-2.841, 8.035, 0.0], [0.0, 0.0, 51.84]], "symbols": "O Sc O O Sc Sc O Sc O O Sc O O O Sc Sc O O O Sc O Sc O O Sc Sc O Sc O O Sc O O O Sc Sc O O O Sc O Sc O O Sc Sc O Sc O O Sc O O O Sc Sc O O O Sc O Sc O O Sc Sc O Sc O O Sc O O O Sc Sc O O O Sc O Sc O O Sc Sc O Sc O O Sc O O O Sc Sc O O O Sc O Sc O O Sc Sc O Sc O O Sc O O O Sc Sc O O O Sc Be S Be S Be S Be S Be S Be S Be S Be S Be S Be S Be S Be S Be S Be S Be S Be S Be S Be S Be S Be S Be S Be S Be S Be S Be S Be S Be S Be S Be S Be S Be S Be S Be S Be S Be S Be S Be S Be S Be S Be S Be S Be S Be S Be S", "substrate_atoms": 120, "positions_from_the_learned_potential_A": [[5.07, 3.94, 6.8], [1.15, 2.23, 7.05], [7.68, 1.97, 6.88], [2.6, 6.44, 7.01], [1.4, 8.0, 7.23], [7.05, 4.0, 7.22], [3.16, 1.71, 7.03], [4.49, 5.79, 7.39], [-1.93, 6.01, 7.38], [0.7, 4.11, 7.36], [4.39, 2.84, 8.39], [0.42, 7.02, 8.63], [0.93, 1.19, 8.71], [5.23, 0.88, 8.68], [7.3, 1.27, 8.78], [1.64, 5.3, 8.7], [4.75, 7.26, 8.94], [6.46, 3.25, 8.99], [3.64, 4.73, 8.93], [-1.66, 7.12, 9.03], [0.83, 4.02, 10.19], [4.04, 0.14, 10.33], [3.5, 2.23, 10.26], [6.35, 5.68, 10.47], [1.42, 2.01, 10.56], [4.25, 6.02, 10.55], [2.17, 6.35, 10.59], [-1.21, 3.86, 10.79], [7.85, 1.78, 10.79], [-0.8, 8.02, 10.86], [1.62, 4.88, 12.01], [4.86, 7.31, 12.1], [4.86, 0.72, 12.1], [3.78, 4.79, 12.17], [4.06, 2.73, 12.26], [-1.62, 6.74, 12.26], [6.09, 3.15, 12.35], [1.9, 2.82, 12.42], [-0.41, 5.01, 12.42], [6.9, 1.15, 12.51], [-0.67, 7.93, 13.68], [4.06, 6.17, 13.75], [1.9, 5.99, 13.75], [-0.41, 2.16, 13.93], [-1.42, 4.02, 14.0], [4.26, 0.0, 14.0], [6.09, 5.88, 14.07], [1.62, 1.87, 14.25], [3.78, 2.05, 14.25], [6.35, 0.1, 14.32], [-1.22, 6.89, 15.49], [6.09, 3.02, 15.58], [3.78, 5.22, 15.58], [-0.41, 4.89, 15.65], [1.62, 5.31, 15.74], [7.31, 1.29, 15.74], [1.9, 3.25, 15.83], [0.82, 7.31, 15.9], [0.82, 0.73, 15.9], [4.06, 3.16, 15.99], [3.66, 8.03, 17.16], [6.9, 4.16, 17.23], [-2.17, 6.26, 17.23], [3.51, 1.68, 17.4], [4.26, 6.03, 17.48], [1.42, 2.01, 17.48], [-0.67, 2.34, 17.55], [1.62, 7.89, 17.73], [2.17, 5.8, 17.73], [4.86, 4.02, 17.8], [7.31, 0.86, 18.97], [2.02, 3.29, 19.05], [-0.82, 4.74, 19.06], [0.94, 0.77, 19.13], [-1.62, 6.74, 19.22], [4.06, 2.73, 19.22], [0.41, 7.17, 19.31], [4.74, 6.84, 19.38], [5.27, 1.0, 19.38], [1.22, 5.17, 19.47], [5.01, 3.92, 20.64], [1.22, 2.15, 20.71], [7.58, 1.97, 20.71], [2.43, 6.17, 20.88], [4.26, 0.0, 20.96], [-1.42, 4.02, 20.96], [3.25, 1.86, 21.03], [4.46, 5.88, 21.21], [-1.9, 6.07, 21.21], [0.67, 4.12, 21.28], [4.45, 2.86, 22.45], [0.39, 7.05, 22.54], [0.95, 1.19, 22.53], [5.25, 0.87, 22.64], [7.3, 1.27, 22.64], [1.61, 5.31, 22.67], [4.73, 7.26, 22.76], [6.53, 3.28, 22.81], [3.63, 4.75, 22.81], [-1.65, 7.18, 22.91], [0.79, 4.01, 24.16], [4.0, 0.14, 24.2], [3.44, 2.15, 24.16], [6.31, 5.72, 24.37], [1.4, 1.98, 24.45], [4.18, 6.0, 24.42], [2.12, 6.42, 24.5], [-1.28, 3.88, 24.62], [7.91, 1.58, 24.63], [-0.86, 7.98, 24.79], [1.6, 4.85, 25.89], [4.8, 7.12, 26.37], [4.7, 0.7, 26.29], [3.55, 4.6, 25.59], [4.05, 2.8, 26.11], [-1.68, 6.72, 26.1], [5.95, 2.84, 25.59], [1.88, 2.78, 26.41], [-0.6, 4.99, 26.47], [6.76, 1.09, 26.19], [1.36, 2.01, 44.56], [2.24, 6.27, 45.04], [1.56, 5.3, 43.31], [2.27, 3.3, 43.26], [1.55, 2.28, 41.54], [2.27, 6.31, 41.57], [1.56, 5.3, 39.85], [2.27, 3.3, 39.85], [1.56, 2.29, 38.14], [2.27, 6.31, 38.14], [1.56, 5.3, 36.42], [2.27, 3.3, 36.42], [1.56, 2.29, 34.71], [2.27, 6.31, 34.71], [1.56, 5.3, 33.0], [2.27, 3.3, 33.0], [1.56, 2.29, 31.27], [2.28, 6.32, 31.31], [1.56, 5.27, 29.64], [2.29, 3.28, 29.55], [1.5, 2.2, 27.8], [2.24, 6.26, 27.95], [1.36, 8.03, 44.56], [5.08, 4.26, 45.04], [4.4, 3.29, 43.31], [5.11, 1.29, 43.26], [4.4, 0.28, 41.54], [5.11, 4.3, 41.57], [4.4, 3.29, 39.85], [5.11, 1.29, 39.85], [4.4, 0.28, 38.14], [5.11, 4.3, 38.14], [4.4, 3.29, 36.42], [5.11, 1.29, 36.42], [4.4, 0.28, 34.71], [5.11, 4.3, 34.71], [4.4, 3.29, 33.0], [5.11, 1.29, 33.0], [4.4, 0.28, 31.25], [5.12, 4.3, 31.32], [4.43, 3.32, 29.6], [5.08, 1.28, 29.5], [4.28, 0.12, 27.69], [5.19, 4.39, 27.99], [7.04, 4.02, 44.56], [2.24, 0.24, 45.04], [-1.28, 7.31, 43.31], [-0.57, 5.31, 43.26], [-1.29, 4.29, 41.54], [2.27, 0.28, 41.57], [-1.28, 7.31, 39.85], [-0.57, 5.31, 39.85], [-1.28, 4.3, 38.14], [2.27, 0.28, 38.14], [-1.28, 7.31, 36.42], [-0.57, 5.31, 36.42], [-1.28, 4.3, 34.71], [2.27, 0.28, 34.71], [-1.28, 7.31, 33.0], [-0.57, 5.31, 33.0], [-1.29, 4.29, 31.3], [2.27, 0.29, 31.31], [-1.31, 7.28, 29.66], [-0.55, 5.3, 29.62], [-1.18, 4.33, 27.81], [2.19, 0.19, 27.94], [4.2, 6.03, 44.56], [-0.6, 2.25, 45.04], [7.24, 1.28, 43.31], [5.11, 7.32, 43.26], [4.4, 6.3, 41.54], [-0.57, 2.29, 41.57], [7.24, 1.28, 39.85], [5.11, 7.32, 39.85], [4.4, 6.3, 38.14], [-0.57, 2.29, 38.14], [7.24, 1.28, 36.42], [5.11, 7.32, 36.42], [4.4, 6.3, 34.71], [-0.57, 2.29, 34.71], [7.24, 1.28, 33.0], [5.11, 7.32, 33.0], [4.39, 6.3, 31.28], [-0.57, 2.3, 31.32], [7.2, 1.26, 29.66], [5.09, 7.32, 29.57], [4.35, 6.34, 27.73], [-0.59, 2.29, 28.02]], "relaxed_positions_A": [[5.07, 3.94, 6.8], [1.15, 2.23, 7.05], [7.68, 1.97, 6.88], [2.6, 6.44, 7.01], [1.4, 8.0, 7.23], [7.05, 4.0, 7.22], [3.16, 1.71, 7.03], [4.49, 5.79, 7.39], [-1.93, 6.01, 7.38], [0.7, 4.11, 7.36], [4.39, 2.84, 8.39], [0.42, 7.02, 8.63], [0.93, 1.19, 8.71], [5.23, 0.88, 8.68], [7.3, 1.27, 8.78], [1.64, 5.3, 8.7], [4.75, 7.26, 8.94], [6.46, 3.25, 8.99], [3.64, 4.73, 8.93], [-1.66, 7.12, 9.03], [0.83, 4.02, 10.19], [4.04, 0.14, 10.33], [3.5, 2.23, 10.26], [6.35, 5.68, 10.47], [1.42, 2.01, 10.56], [4.25, 6.02, 10.55], [2.17, 6.35, 10.59], [-1.21, 3.86, 10.79], [7.85, 1.78, 10.79], [-0.8, 8.02, 10.86], [1.62, 4.88, 12.01], [4.86, 7.31, 12.1], [4.86, 0.72, 12.1], [3.78, 4.79, 12.17], [4.06, 2.73, 12.26], [-1.62, 6.74, 12.26], [6.09, 3.15, 12.35], [1.9, 2.82, 12.42], [-0.41, 5.01, 12.42], [6.9, 1.15, 12.51], [-0.67, 7.93, 13.68], [4.06, 6.17, 13.75], [1.9, 5.99, 13.75], [-0.41, 2.16, 13.93], [-1.42, 4.02, 14.0], [4.26, 0.0, 14.0], [6.09, 5.88, 14.07], [1.62, 1.87, 14.25], [3.78, 2.05, 14.25], [6.35, 0.1, 14.32], [-1.22, 6.89, 15.49], [6.09, 3.02, 15.58], [3.78, 5.22, 15.58], [-0.41, 4.89, 15.65], [1.62, 5.31, 15.74], [7.31, 1.29, 15.74], [1.9, 3.25, 15.83], [0.82, 7.31, 15.9], [0.82, 0.73, 15.9], [4.06, 3.16, 15.99], [3.66, 8.03, 17.16], [6.9, 4.16, 17.23], [-2.17, 6.26, 17.23], [3.51, 1.68, 17.4], [4.26, 6.03, 17.48], [1.42, 2.01, 17.48], [-0.67, 2.34, 17.55], [1.62, 7.89, 17.73], [2.17, 5.8, 17.73], [4.86, 4.02, 17.8], [7.31, 0.86, 18.97], [2.02, 3.29, 19.05], [-0.82, 4.74, 19.06], [0.94, 0.77, 19.13], [-1.62, 6.74, 19.22], [4.06, 2.73, 19.22], [0.41, 7.17, 19.31], [4.74, 6.84, 19.38], [5.27, 1.0, 19.38], [1.22, 5.17, 19.47], [5.01, 3.92, 20.64], [1.22, 2.15, 20.71], [7.58, 1.97, 20.71], [2.43, 6.17, 20.88], [4.26, 0.0, 20.96], [-1.42, 4.02, 20.96], [3.25, 1.86, 21.03], [4.46, 5.88, 21.21], [-1.9, 6.07, 21.21], [0.67, 4.12, 21.28], [4.46, 2.86, 22.47], [0.39, 7.06, 22.54], [0.95, 1.19, 22.53], [5.26, 0.87, 22.63], [7.3, 1.27, 22.66], [1.61, 5.31, 22.69], [4.73, 7.26, 22.75], [6.53, 3.29, 22.81], [3.63, 4.75, 22.81], [-1.65, 7.18, 22.92], [0.79, 4.01, 24.15], [3.99, 0.14, 24.21], [3.44, 2.16, 24.15], [6.31, 5.73, 24.36], [1.41, 1.99, 24.46], [4.18, 6.01, 24.43], [2.12, 6.42, 24.5], [-1.27, 3.88, 24.63], [7.91, 1.58, 24.64], [-0.87, 7.98, 24.79], [1.6, 4.85, 25.9], [4.8, 7.12, 26.36], [4.69, 0.7, 26.28], [3.54, 4.6, 25.57], [4.05, 2.81, 26.14], [-1.69, 6.72, 26.12], [5.94, 2.83, 25.58], [1.89, 2.79, 26.41], [-0.6, 4.99, 26.46], [6.75, 1.09, 26.19], [1.34, 2.0, 44.59], [2.23, 6.26, 45.07], [1.54, 5.29, 43.34], [2.26, 3.29, 43.29], [1.54, 2.27, 41.56], [2.26, 6.29, 41.59], [1.54, 5.29, 39.88], [2.26, 3.29, 39.88], [1.54, 2.28, 38.16], [2.26, 6.3, 38.16], [1.54, 5.29, 36.45], [2.26, 3.29, 36.45], [1.54, 2.28, 34.74], [2.26, 6.3, 34.74], [1.54, 5.29, 33.02], [2.26, 3.29, 33.02], [1.56, 2.28, 31.3], [2.27, 6.31, 31.33], [1.56, 5.27, 29.65], [2.28, 3.27, 29.56], [1.49, 2.21, 27.81], [2.24, 6.26, 27.95], [1.34, 8.02, 44.59], [5.07, 4.25, 45.07], [4.38, 3.28, 43.34], [5.1, 1.28, 43.29], [4.38, 0.26, 41.56], [5.1, 4.28, 41.59], [4.39, 3.28, 39.88], [5.1, 1.28, 39.88], [4.39, 0.27, 38.16], [5.1, 4.29, 38.16], [4.39, 3.28, 36.45], [5.1, 1.28, 36.45], [4.39, 0.27, 34.74], [5.1, 4.29, 34.74], [4.39, 3.28, 33.02], [5.1, 1.28, 33.02], [4.39, 0.28, 31.28], [5.11, 4.29, 31.34], [4.42, 3.32, 29.62], [5.07, 1.28, 29.5], [4.28, 0.12, 27.7], [5.19, 4.39, 27.98], [7.03, 4.01, 44.59], [2.23, 0.23, 45.07], [-1.3, 7.3, 43.34], [-0.58, 5.3, 43.29], [-1.3, 4.28, 41.56], [2.26, 0.27, 41.59], [-1.3, 7.3, 39.88], [-0.58, 5.29, 39.88], [-1.3, 4.28, 38.16], [2.26, 0.27, 38.16], [-1.3, 7.3, 36.45], [-0.58, 5.29, 36.45], [-1.3, 4.28, 34.74], [2.26, 0.27, 34.74], [-1.3, 7.3, 33.02], [-0.58, 5.29, 33.02], [-1.3, 4.28, 31.32], [2.26, 0.28, 31.33], [-1.32, 7.28, 29.67], [-0.55, 5.3, 29.63], [-1.18, 4.33, 27.83], [2.18, 0.19, 27.94], [4.19, 6.01, 44.59], [-0.61, 2.24, 45.07], [7.23, 1.27, 43.34], [5.1, 7.31, 43.29], [4.38, 6.29, 41.56], [-0.59, 2.28, 41.59], [7.23, 1.27, 39.88], [5.1, 7.3, 39.88], [4.39, 6.29, 38.16], [-0.58, 2.28, 38.16], [7.23, 1.27, 36.45], [5.1, 7.3, 36.45], [4.39, 6.29, 34.74], [-0.58, 2.28, 34.74], [7.23, 1.27, 33.02], [5.1, 7.3, 33.02], [4.38, 6.29, 31.3], [-0.58, 2.29, 31.33], [7.19, 1.26, 29.67], [5.08, 7.32, 29.58], [4.35, 6.35, 27.75], [-0.59, 2.29, 28.01]], "largest_force_eV_per_A": 0.043}, "run_times": ["structure search with the learned potential PET-MAD and D3 (208 atoms): 419 s on 16 vCPUs (AMD EPYC).", "r²SCAN+rVV10 potentials and edges of a bulk crystal in our DFT code, 2 runs (2 to 40 atoms): 4 to 10 s each on 16 vCPUs (AMD EPYC, Intel Xeon).", "HSE06 band edges of a bulk crystal in our DFT code (40 atoms): 41 s on 60 vCPUs (AMD EPYC).", "HSE06 band edges of a bulk crystal in our DFT code (2 atoms): 6 s on 16 vCPUs (AMD EPYC).", "r²SCAN+rVV10 relaxation of a slab in our DFT code, 5 runs (88 to 208 atoms): 47 to 644 s each on 16 vCPUs (Intel Xeon).", "r²SCAN+rVV10 single point of a slab in our DFT code, 5 runs (88 to 208 atoms): 75 to 683 s each on 16 vCPUs (AMD EPYC, Intel Xeon)."]}